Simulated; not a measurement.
{"material": "P-3m1 AgScSe₂(10-10) on Cmc2₁ Ag₂GeS₃(010)", "family": "junctions of semiconductors and insulators", "design": {"substrate": "Ag2GeS3", "film": "AgScSe2", "fit": 1}, "method": "One abrupt interface between two stoichiometric slabs in vacuum, at 0 K, with the film strained to the substrate. Each crystal was relaxed beforehand in r²SCAN+rVV10 in VASP. The learned potential PET-MAD ranked its faces and endings, and with D3 chose the arrangement, and but for a ferromagnet set the film's thinning and inner displacements and each slab's far face, which DFT holds as they are. r²SCAN+rVV10 in our DFT code (PAW, 480 eV, dipole correction) relaxed up to 6 Å on each side of the interface, and the same atoms of each slab alone, for up to three pairs of endings. The values are those of the pair with the highest work of separation less what its two cuts cost in the potential. Band edges are those of the unstrained bulk crystals in HSE06, plus any spin–orbit shift from r²SCAN in VASP, lined up by the atoms' potentials in each slab's middle, and followed to the interface along any field there.", "check_against_measurements": {"summary": "The valence offsets were compared with published measurements on 103 pairs, whatever face was measured, and the conduction offsets on 40, many of them derived from measured gaps. They were 0.91 and 0.93 eV off (root mean square). Half of the valence offsets were within 0.38 eV, but 19 missed by over 1 eV, and the worst by 3.9 eV. Sorted afterwards, those with a face that is said to be made neutral by a partly filled plane, or with a warning of a field, did no better than predicting no change, and those with a gap of over 6 eV were about 1.2 eV off. The work and the dipole are unchecked. About a fifth of the library was added after this comparison: most of its magnets, ordered alloys and semimetals, every crystal of over 24 atoms, and those with Pr, Nd or a noble gas.", "properties": {"valence offset": {"bar": "missed, with a mean error in a change of 0.92 eV, against a bar of 0.35 and 1.76 for predicting no change", "least_change_taken_as_resolved": "0.95 eV"}, "conduction offset": {"bar": "missed, with a mean error in a change of 0.70 eV, against a bar of 0.35 and 1.42 for predicting no change", "least_change_taken_as_resolved": "0.95 eV"}}}, "warnings": ["Nothing tests whether the two crystals would react, or whether this interface could be grown. Other faces, endings or oxygen contents can give very different values."], "substrate": {"formula": "Ag2GeS3", "space_group": "Cmc2_1", "lattice_lengths_A": [11.71, 6.995, 6.43], "face": "(010)", "cells_in_the_ending": 1, "outer_planes_before_relaxing": "Ag₂GeS, S₂ at 0.4 Å, GeS₂ at 1.2 Å, Ag₂S at 1.5 Å", "hse06_gap_eV": 1.62, "spin_orbit_coupling_included": true, "bare_ionisation_energy_eV": 6.19, "bare_electron_affinity_eV": 4.57}, "film": {"formula": "AgScSe2", "space_group": "P-3m1", "lattice_lengths_A": [3.885, 3.885, 6.591], "face": "(10-10)", "cells_in_the_ending": 1, "outer_planes_before_relaxing": "Se, AgSc at 1.1 Å, Se at 2.2 Å", "hse06_gap_eV": 1.35, "spin_orbit_coupling_included": true, "bare_ionisation_energy_eV": 5.86, "bare_electron_affinity_eV": 4.51}, "fit": "3 cells of AgScSe₂(10-10) on 1 of Ag₂GeS₃(010), with [0001] along [001], in 75.3 Å² and 168 atoms; the film is strained by +0.5% and −2.4% in the plane and +0.9% along its normal", "values": {"valence_offset_eV": 0.35, "conduction_offset_eV": 0.08, "work_of_separation_J_per_m2": 0.75, "shortest_distance_across_A": 2.45, "interface_dipole_eV": 0.01, "alignment": "between types I and II, as the two conduction edges are nearly level"}, "standard_errors": {}, "definitions": {"valence_offset_eV": "The film's valence edge less the substrate's.", "conduction_offset_eV": "The film's conduction edge less the substrate's.", "work_of_separation_J_per_m2": "The energy to part the interface into two relaxed slabs, with the film still strained.", "shortest_distance_across_A": "The shortest distance between an atom of the substrate and one of the film.", "interface_dipole_eV": "How far joining raises the film's levels against the substrate's, from where a common vacuum level puts them."}, "search": ["the learned potential PET-MAD, with D3's dispersion, relaxed 32 placings, and has a work of separation of 0.81 J/m² for this one", "Ag₂GeS₃ ends, before relaxing and in one cell of its face, in Ag₂GeS, S₂ at 0.4 Å, GeS₂ at 1.2 Å, Ag₂S at 1.5 Å", "AgScSe₂ ends, before relaxing and in one cell of its face, in Se, AgSc at 1.1 Å, Se at 2.2 Å"], "other_endings": [], "bonding": "shortest distance across 2.45 Å (Se–Ge, the film's atom first); contacts within 1.17 times their covalent radii and 0.7 Å of both atoms' shortest: Se–Ge 1.3 per nm² at 2.45 Å, Se–Ag 2.7 per nm² at 2.65–2.79 Å, Sc–S 4.0 per nm² at 2.72–2.81 Å, Ag–Ag 1.3 per nm² at 3.02 Å", "structure": {"cell_A": [[6.43, 0.0, 0.0], [0.0, 11.71, 0.0], [0.0, 0.0, 60.48]], "symbols": "S Ag Ag Ge S S S S Ge Ag Ag S S Ag Ag Ge S S S S Ge Ag Ag S S Ag Ag Ge S S S S Ge Ag Ag S S Ag Ag Ge S S S S Ge Ag Ag S S Ag Ag Ge S S S S Ge Ag Ag S S Ag Ag Ge S S S S Ge Ag Ag S S Ag Ag Ge S S S S Ge Ag Ag S Se Ag Sc Se Se Ag Sc Se Se Ag Sc Se Se Ag Sc Se Se Ag Sc Se Se Ag Sc Se Se Ag Sc Se Se Ag Sc Se Se Ag Sc Se Se Ag Sc Se Se Ag Sc Se Se Ag Sc Se Se Ag Sc Se Se Ag Sc Se Se Ag Sc Se Se Ag Sc Se Se Ag Sc Se Se Ag Sc Se Se Ag Sc Se Se Ag Sc Se Se Ag Sc Se", "substrate_atoms": 84, "positions_from_the_learned_potential_A": [[1.33, 0.0, 6.89], [2.88, 3.69, 7.87], [2.87, 8.01, 7.86], [3.26, 0.0, 7.76], [0.58, 4.07, 7.16], [0.57, 7.64, 7.16], [4.38, 1.79, 8.14], [4.38, 9.92, 8.13], [0.15, 5.86, 8.31], [0.55, 1.87, 8.46], [0.55, 9.85, 8.46], [4.2, 5.86, 8.51], [1.04, 5.86, 10.46], [3.25, 9.85, 10.41], [3.24, 1.85, 10.4], [3.37, 5.85, 10.63], [0.78, 9.85, 10.94], [0.78, 1.86, 10.94], [3.93, 7.7, 11.65], [3.93, 4.01, 11.65], [0.18, 0.0, 11.89], [6.42, 7.66, 11.97], [6.42, 4.05, 11.97], [4.28, 0.0, 12.02], [1.06, 0.0, 14.0], [3.21, 4.05, 14.05], [3.21, 7.66, 14.05], [3.4, 0.0, 14.13], [0.72, 4.01, 14.37], [0.72, 7.7, 14.37], [3.93, 1.85, 15.15], [3.93, 9.86, 15.15], [0.18, 5.85, 15.39], [6.42, 1.8, 15.47], [6.42, 9.91, 15.47], [4.28, 5.85, 15.52], [1.06, 5.85, 17.49], [3.21, 9.91, 17.54], [3.21, 1.8, 17.54], [3.4, 5.85, 17.63], [0.72, 9.86, 17.87], [0.72, 1.85, 17.87], [3.93, 7.7, 18.64], [3.93, 4.01, 18.64], [0.18, 0.0, 18.88], [6.42, 7.66, 18.97], [6.42, 4.05, 18.97], [4.28, 0.0, 19.02], [1.06, 0.0, 20.99], [3.21, 4.05, 21.04], [3.21, 7.66, 21.04], [3.4, 0.0, 21.12], [0.72, 4.01, 21.36], [0.72, 7.7, 21.36], [3.93, 1.85, 22.14], [3.93, 9.86, 22.14], [0.18, 5.85, 22.38], [6.42, 1.8, 22.46], [6.42, 9.91, 22.46], [4.28, 5.85, 22.51], [1.06, 5.85, 24.49], [3.21, 9.91, 24.54], [3.21, 1.8, 24.54], [3.4, 5.85, 24.62], [0.76, 10.11, 24.83], [0.68, 2.04, 24.84], [3.9, 7.71, 25.64], [3.89, 3.99, 25.65], [0.24, 0.21, 25.9], [6.38, 7.8, 25.56], [6.29, 4.08, 26.18], [4.32, 0.06, 26.23], [1.17, 0.42, 27.99], [3.89, 4.09, 28.21], [3.31, 7.65, 28.1], [3.47, 0.08, 28.36], [1.29, 4.8, 28.04], [0.75, 8.23, 27.9], [4.22, 1.8, 29.55], [3.95, 9.87, 29.4], [0.33, 6.48, 29.11], [0.11, 2.71, 28.88], [0.0, 10.14, 29.32], [4.61, 6.04, 29.69], [4.96, 11.36, 53.59], [0.19, 9.41, 52.36], [3.65, 9.41, 52.38], [1.94, 11.36, 51.43], [4.89, 9.41, 50.08], [0.2, 11.36, 49.09], [3.34, 11.36, 49.05], [1.83, 9.41, 47.93], [4.83, 11.33, 46.8], [0.12, 9.4, 45.67], [3.33, 9.4, 45.67], [1.83, 11.36, 44.53], [4.83, 9.38, 43.4], [0.12, 11.35, 42.27], [3.33, 11.35, 42.27], [1.83, 1.6, 41.14], [4.83, 11.33, 40.01], [0.12, 9.4, 38.87], [3.33, 9.4, 38.87], [1.83, 11.36, 37.74], [4.83, 9.38, 36.61], [0.05, 11.32, 35.42], [3.28, 11.34, 35.49], [1.78, 1.59, 34.45], [4.6, 11.35, 33.11], [6.33, 9.33, 32.29], [3.07, 9.54, 31.9], [1.38, 11.39, 31.2], [4.96, 3.55, 53.59], [0.19, 1.6, 52.36], [3.65, 1.6, 52.38], [1.94, 3.55, 51.43], [4.89, 1.6, 50.08], [0.2, 3.55, 49.09], [3.34, 3.55, 49.05], [1.83, 1.6, 47.93], [4.83, 3.53, 46.8], [0.12, 1.59, 45.67], [3.33, 1.59, 45.67], [1.83, 3.55, 44.53], [4.83, 1.58, 43.4], [0.12, 3.54, 42.27], [3.33, 3.54, 42.27], [1.83, 5.51, 41.14], [4.83, 3.53, 40.01], [0.12, 1.59, 38.87], [3.33, 1.59, 38.87], [1.83, 3.55, 37.74], [4.83, 1.58, 36.61], [0.07, 3.55, 35.48], [3.3, 3.52, 35.52], [1.86, 5.49, 34.43], [4.65, 3.49, 33.15], [6.32, 1.62, 32.29], [3.03, 1.62, 32.0], [1.51, 3.54, 31.17], [4.96, 7.45, 53.59], [0.19, 5.5, 52.36], [3.65, 5.5, 52.38], [1.94, 7.45, 51.43], [4.89, 5.5, 50.08], [0.2, 7.46, 49.09], [3.34, 7.46, 49.05], [1.83, 5.51, 47.93], [4.83, 7.43, 46.8], [0.12, 5.49, 45.67], [3.33, 5.49, 45.67], [1.83, 7.46, 44.53], [4.83, 5.48, 43.4], [0.12, 7.45, 42.27], [3.33, 7.45, 42.27], [1.83, 9.41, 41.14], [4.83, 7.43, 40.01], [0.12, 5.49, 38.87], [3.33, 5.49, 38.87], [1.83, 7.46, 37.74], [4.83, 5.48, 36.61], [0.06, 7.42, 35.42], [3.3, 7.46, 35.49], [1.78, 9.38, 34.37], [4.58, 7.5, 33.1], [6.36, 5.45, 32.51], [3.2, 5.42, 31.97], [1.48, 7.27, 31.12]], "relaxed_positions_A": [[1.33, 0.0, 6.89], [2.88, 3.69, 7.87], [2.87, 8.01, 7.86], [3.26, 0.0, 7.76], [0.58, 4.07, 7.16], [0.57, 7.64, 7.16], [4.38, 1.79, 8.14], [4.38, 9.92, 8.13], [0.15, 5.86, 8.31], [0.55, 1.87, 8.46], [0.55, 9.85, 8.46], [4.2, 5.86, 8.51], [1.04, 5.86, 10.46], [3.25, 9.85, 10.41], [3.24, 1.85, 10.4], [3.37, 5.85, 10.63], [0.78, 9.85, 10.94], [0.78, 1.86, 10.94], [3.93, 7.7, 11.65], [3.93, 4.01, 11.65], [0.18, 0.0, 11.89], [6.42, 7.66, 11.97], [6.42, 4.05, 11.97], [4.28, 0.0, 12.02], [1.06, 0.0, 14.0], [3.21, 4.05, 14.05], [3.21, 7.66, 14.05], [3.4, 0.0, 14.13], [0.72, 4.01, 14.37], [0.72, 7.7, 14.37], [3.93, 1.85, 15.15], [3.93, 9.86, 15.15], [0.18, 5.85, 15.39], [6.42, 1.8, 15.47], [6.42, 9.91, 15.47], [4.28, 5.85, 15.52], [1.06, 5.85, 17.49], [3.21, 9.91, 17.54], [3.21, 1.8, 17.54], [3.4, 5.85, 17.63], [0.72, 9.86, 17.87], [0.72, 1.85, 17.87], [3.93, 7.7, 18.64], [3.93, 4.01, 18.64], [0.18, 0.0, 18.88], [6.42, 7.66, 18.97], [6.42, 4.05, 18.97], [4.28, 0.0, 19.02], [1.06, 0.0, 20.99], [3.21, 4.05, 21.04], [3.21, 7.66, 21.04], [3.4, 0.0, 21.12], [0.72, 4.01, 21.36], [0.72, 7.7, 21.36], [3.93, 1.85, 22.14], [3.93, 9.86, 22.14], [0.18, 5.85, 22.38], [6.42, 1.8, 22.46], [6.42, 9.91, 22.46], [4.28, 5.85, 22.51], [1.06, 5.85, 24.49], [3.21, 9.91, 24.54], [3.21, 1.8, 24.54], [3.4, 5.85, 24.62], [0.75, 10.12, 24.83], [0.68, 2.06, 24.84], [3.91, 7.71, 25.64], [3.89, 3.99, 25.66], [0.25, 0.22, 25.91], [6.38, 7.78, 25.58], [6.28, 4.1, 26.22], [4.33, 0.07, 26.21], [1.16, 0.42, 28.0], [3.9, 4.04, 28.23], [3.31, 7.63, 28.1], [3.48, 0.07, 28.33], [1.31, 4.82, 28.05], [0.76, 8.24, 27.91], [4.22, 1.78, 29.53], [3.94, 9.85, 29.37], [0.32, 6.49, 29.13], [0.12, 2.72, 28.91], [-0.01, 10.14, 29.35], [4.61, 6.03, 29.68], [4.95, 11.36, 53.58], [0.18, 9.41, 52.36], [3.65, 9.41, 52.38], [1.94, 11.36, 51.43], [4.89, 9.41, 50.08], [0.19, 11.36, 49.09], [3.33, 11.36, 49.05], [1.83, 9.41, 47.92], [4.83, 11.34, 46.8], [0.11, 9.4, 45.66], [3.33, 9.4, 45.66], [1.83, 11.36, 44.53], [4.83, 9.39, 43.4], [0.11, 11.35, 42.26], [3.33, 11.35, 42.27], [1.83, 1.61, 41.13], [4.83, 11.34, 40.0], [0.11, 9.4, 38.87], [3.33, 9.4, 38.87], [1.83, 11.36, 37.74], [4.83, 9.39, 36.61], [0.03, 11.32, 35.41], [3.27, 11.34, 35.49], [1.75, 1.59, 34.45], [4.61, 11.35, 33.11], [6.33, 9.35, 32.26], [3.06, 9.54, 31.93], [1.41, 11.41, 31.19], [4.95, 3.55, 53.58], [0.18, 1.6, 52.36], [3.65, 1.6, 52.38], [1.94, 3.55, 51.43], [4.89, 1.6, 50.08], [0.19, 3.56, 49.09], [3.33, 3.56, 49.05], [1.83, 1.61, 47.92], [4.83, 3.53, 46.8], [0.11, 1.59, 45.66], [3.33, 1.59, 45.66], [1.83, 3.56, 44.53], [4.83, 1.58, 43.4], [0.11, 3.55, 42.26], [3.33, 3.55, 42.27], [1.83, 5.51, 41.13], [4.83, 3.53, 40.0], [0.11, 1.59, 38.87], [3.33, 1.59, 38.87], [1.83, 3.56, 37.74], [4.83, 1.58, 36.61], [0.06, 3.56, 35.47], [3.29, 3.51, 35.52], [1.85, 5.49, 34.43], [4.66, 3.49, 33.15], [6.32, 1.61, 32.28], [3.02, 1.62, 32.03], [1.53, 3.56, 31.18], [4.95, 7.46, 53.58], [0.18, 5.51, 52.36], [3.65, 5.51, 52.38], [1.94, 7.46, 51.43], [4.89, 5.51, 50.08], [0.19, 7.46, 49.09], [3.33, 7.46, 49.05], [1.83, 5.51, 47.92], [4.83, 7.43, 46.8], [0.11, 5.5, 45.66], [3.33, 5.5, 45.66], [1.83, 7.46, 44.53], [4.83, 5.48, 43.4], [0.11, 7.45, 42.26], [3.33, 7.45, 42.27], [1.83, 9.41, 41.13], [4.83, 7.43, 40.0], [0.11, 5.5, 38.87], [3.33, 5.5, 38.87], [1.83, 7.46, 37.74], [4.83, 5.48, 36.61], [0.04, 7.41, 35.4], [3.29, 7.47, 35.49], [1.75, 9.38, 34.37], [4.58, 7.51, 33.09], [6.35, 5.45, 32.53], [3.18, 5.42, 32.02], [1.46, 7.27, 31.15]], "largest_force_eV_per_A": 0.051}, "run_times": ["structure search with the learned potential PET-MAD and D3 (168 atoms): 306 s on 16 vCPUs (AMD EPYC).", "r²SCAN+rVV10 potentials and edges of a bulk crystal in our DFT code, 2 runs (4 to 12 atoms): 3 to 7 s each on 16 vCPUs (AMD EPYC).", "HSE06 band edges of a bulk crystal in our DFT code, 2 runs (4 to 12 atoms): 14 s each on 16 vCPUs (AMD EPYC).", "r²SCAN+rVV10 relaxation of a slab in our DFT code, 3 runs (84 to 168 atoms): 82 to 574 s each on 16 vCPUs (AMD EPYC).", "r²SCAN+rVV10 single point of a slab in our DFT code, 3 runs (84 to 168 atoms): 50 to 236 s each on 16 vCPUs (AMD EPYC, Intel Xeon)."]}